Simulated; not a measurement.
{"formula": "LiGdAu2", "space_group": "P6_3/mmc", "property": "plasma frequency and Fermi velocity", "method": {"name": "r²SCAN", "program": "The DFT code and BoltzTraP2 26.3.1", "known_error": "In our tests on 28 metals, its plasma frequencies missed the measured ones by 13% in the median and were mostly too high, most of all in the magnets Fe and FeSn, at 1.7 and 2.6 times the measured."}, "notes": ["BoltzTraP2 interpolated the bands from 1962 irreducible k-points. The sums over the Fermi surface are at 300 K, without spin–orbit coupling, averaged over magnetic domains. The plasma frequency is Drude's, unscreened. All electrons are taken to have one mean free path λ, which isn't calculated. Correlations that make electrons heavier are left out.", "These are the figures of the magnetic order that is given, and can change much with that order.", "The remaining notes are on the crystal's structure and ground state.", "r²SCAN can choose the wrong magnetic order in a metal."], "caution": "The crystal's structure or ground state is in some doubt; see the notes after the results.", "structure": {"cell": {"a": 4.528, "c": 9.196}, "sites": [["Li", "2a", 0, 0, 0], ["Gd", "2c", "1/3", "2/3", 0.25], ["Au", "4f", "1/3", "2/3", 0.5824]], "relaxed_in": "r²SCAN", "starting_structure": "a guess, made by putting other elements into another crystal's structure, and relaxing or resizing it with learned potentials"}, "values": {"plasma_frequency_eV": 3.93, "rms_fermi_velocity_1e5_m_per_s": 4.9, "resistivity_times_mean_free_path_1e-16_ohm_m2": 16.9, "lowest_plasma_frequency_eV": 3.58, "highest_plasma_frequency_eV": 4.55, "resistivity_times_mean_free_path_along_best_axis_1e-16_ohm_m2": 12.6, "resistivity_times_mean_free_path_along_worst_axis_1e-16_ohm_m2": 20.3}, "ground_state": {"method": "r²SCAN", "program": "dft", "energy_above_hull_meV_per_atom": 0, "magnetic_order": "antiferromagnetic"}, "notes_on_the_results": {"notes": ["The plasma frequency is 3.58 eV in the ab plane and 4.55 along c, with a root mean square of 3.93. On their own k-mesh, these sums have 0.50 states per eV and atom at the Fermi level.", "The resistivity times λ is 20.3 × 10⁻¹⁶ Ω m² in the ab plane and 12.6 along c, with a harmonic mean of 16.9.", "The remaining notes are on the crystal's structure and ground state.", "Learned potentials relaxed some other structures of this formula and put them higher, and DFT didn't calculate them, so one may still be lower.", "In its magnetic order, a distortion strains the crystal by up to 0.2%, which is averaged out in the structure that is given."]}, "run_times": {"this_property": ["r²SCAN single point with band energies, 21 runs (16 atoms, 432 k-points, spin-polarised): from 52 s (bands at 281 k-points) to 3.3 min (bands at 54 k-points) on 16 vCPUs, summing to 41 min.", "BoltzTraP2, band interpolation and Boltzmann transport, 5 runs (16 atoms, 16 bands): from 4 s (54 irreducible k-points) to 25 s (1,962 irreducible k-points) on 4 vCPUs (AMD EPYC), summing to 48 s.", "Together these used 11 vCPU-hours."]}}